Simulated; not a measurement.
{"material": "R-3m CuRhO₂(10-14) on P-42₁m BaS₃(100)", "family": "junctions of semiconductors and insulators", "design": {"substrate": "BaS3", "film": "CuRhO2", "fit": 1}, "method": "One abrupt interface between two stoichiometric slabs in vacuum, at 0 K, with the film strained to the substrate. Indices are on the axes of each space group's standard setting. Each crystal was relaxed beforehand in r²SCAN+rVV10 in VASP. The learned potential PET-MAD ranked its faces and endings, and with D3 chose the arrangement, and but for magnetic metals and some other magnets set the film's thinning and inner displacements and each slab's far face, which DFT holds as they are. r²SCAN+rVV10 in our DFT code (PAW, 480 eV, dipole correction) relaxed up to 6 Å on each side of the interface, and the same atoms of each slab alone, for up to three pairs of endings. The values are those of the pair with the highest work of separation less the cost of its two cuts, which is the potential's less what the bare slabs gain in DFT. That pair's bare film is then compared, by its shape, with a table, made once beforehand, of the substrates that this library's calculations relaxed for the same cut of its face. Here the most like of them lies clearly above the lowest in a cell that tiles this one, of those with no more paired anions. So the film is also started from that lowest slab, strained to fit, and relaxed and run in the same way as the search's. It ends 0.40 J/m² lower, so the work of separation, the film's bare levels and the dipole are that film's. The field that carries the film's band edges to the interface in the joined cell is still fitted with the search's own film. Band edges are those of the unstrained bulk crystals in HSE06, plus any spin–orbit shift, lined up by the atoms' potentials in each slab's middle, and followed to the interface along any field there. The spin–orbit shifts of BaS₃ and CuRhO₂ are from r²SCAN in VASP.", "check_against_measurements": {"summary": "The valence offsets were compared with published measurements on 103 pairs, whatever face was measured, and the conduction offsets on 40, many of them derived from measured gaps. They were 0.91 and 0.93 eV off (root mean square). Half of the valence offsets were within 0.38 eV, but 19 missed by over 1 eV, and the worst by 3.9 eV. Sorted afterwards, those with a face that is said to be made neutral by a partly filled plane, or with a warning of a field, did no better than predicting no change, and those with a gap of over 6 eV were about 1.2 eV off. The work and the dipole are unchecked. About a fifth of the library was added after this comparison: most of its magnets, ordered alloys and semimetals, every crystal of over 24 atoms, and those with Pr, Nd or a noble gas.", "properties": {"valence offset": {"bar": "missed, with a mean error in a change of 0.92 eV, against a bar of 0.35 and 1.76 for predicting no change", "least_change_taken_as_resolved": "0.95 eV"}, "conduction offset": {"bar": "missed, with a mean error in a change of 0.70 eV, against a bar of 0.35 and 1.42 for predicting no change", "least_change_taken_as_resolved": "0.95 eV"}}}, "known_limit": "Our DFT code often warns that a k-mesh, which is shifted off Γ, lacks the crystal's symmetry. For 107 bulk crystals with that warning, the HSE06 gaps were within 0.1 eV of VASP's. Its effect on the slabs is untested.", "warnings": ["Nothing tests how far the two crystals would react in time, or whether this interface could be grown. Other faces, endings or oxygen contents can give very different values."], "caution": "Some of these results are doubtful; see the notes after them.", "substrate": {"formula": "BaS3", "space_group": "P-42_1m", "lattice_lengths_A": [6.869, 6.869, 4.164], "face": "(100)", "cells_in_the_ending": 1, "outer_planes_before_relaxing": "S, BaS at 1.2 Å, S at 2.5 Å", "on_the_relaxed_bare_face": "each element's outermost atom lies at a depth of 0.0 Å for S and 1.5 Å for Ba", "hse06_gap_eV": 2.45, "r2scan_rvv10_gap_without_spin_orbit_coupling_eV": 1.77, "spin_orbit_coupling_included": true, "bare_ionisation_energy_eV": 5.89, "bare_electron_affinity_eV": 3.44}, "film": {"formula": "CuRhO2", "space_group": "R-3m", "lattice_lengths_A": [3.072, 3.072, 17.074], "face": "(10-14)", "cells_in_the_ending": 1, "outer_planes_before_relaxing": "O, CuRh at 1.3 Å, O at 2.3 Å, O at 2.6 Å", "on_the_relaxed_bare_face": "each element's outermost atom lies at a depth of 0.0 Å for O, 0.8 Å for Cu and 0.9 Å for Rh", "note": "The lattice lengths are the unstrained crystal's, and the bare levels the strained film's.", "hse06_gap_eV": 2.27, "r2scan_rvv10_gap_without_spin_orbit_coupling_eV": 1.0, "spin_orbit_coupling_included": true, "bare_ionisation_energy_eV": 6.78, "bare_electron_affinity_eV": 4.52}, "fit": "4 cells of CuRhO₂(10-14) on 3 of BaS₃(100), with [20-2-1] along [010], in 85.8 Å² and 232 atoms; the film is strained by +2.4% and +1.7% in the plane and −3.0% along its normal", "values": {"valence_offset_eV": 0.83, "conduction_offset_eV": 0.65, "work_of_separation_J_per_m2": 1.5, "shortest_distance_across_A": 2.07, "interface_dipole_eV": 1.73, "alignment": "staggered (type II), with the lower conduction edge in BaS₃ and the higher valence edge in CuRhO₂"}, "standard_errors": {}, "definitions": {"valence_offset_eV": "The film's valence edge less the substrate's.", "conduction_offset_eV": "The film's conduction edge less the substrate's.", "work_of_separation_J_per_m2": "The energy to part the interface into two relaxed slabs, with the film still strained.", "shortest_distance_across_A": "The shortest distance between an atom of the substrate and one of the film.", "interface_dipole_eV": "How far joining raises the film's levels against the substrate's, from where a common vacuum level puts them."}, "search": ["the learned potential PET-MAD, with D3's dispersion, relaxed 32 placings, and has a work of separation of 1.78 J/m² for this one, against its own bare slabs", "BaS₃ ends, before relaxing and in one cell of its face, in S, BaS at 1.2 Å, S at 2.5 Å", "CuRhO₂ ends, before relaxing and in one cell of its face, in O, CuRh at 1.3 Å, O at 2.3 Å, O at 2.6 Å"], "other_endings": [], "bonding": "shortest distance across 2.07 Å (Cu–S, the film's atom first); contacts within 1.17 times their covalent radii and 0.7 Å of both atoms' shortest: Cu–S 5.8 per nm² at 2.07–2.42 Å, Rh–S 4.7 per nm² at 2.23–2.27 Å, O–Ba 5.8 per nm² at 2.34–2.72 Å", "structure": {"cell_A": [[0.0, 6.869, 0.0], [-12.491, 0.0, 0.0], [0.0, 0.0, 56.0]], "symbols": "S Ba S S S Ba S S S Ba S S S Ba S S S Ba S S S Ba S S S Ba S S S Ba S S S Ba S S S Ba S S S Ba S S S Ba S S S Ba S S S Ba S S S Ba S S S Ba S S S Ba S S S Ba S S O Cu Rh O O Cu Rh O O Cu Rh O O Cu Rh O O Cu Rh O O Cu Rh O O Cu Rh O O Cu Rh O O Cu Rh O O Cu Rh O O Cu Rh O O Cu Rh O O Cu Rh O O Cu Rh O O Cu Rh O O Cu Rh O O Cu Rh O O Cu Rh O O Cu Rh O O Cu Rh O O Cu Rh O O Cu Rh O O Cu Rh O O Cu Rh O O Cu Rh O O Cu Rh O O Cu Rh O O Cu Rh O O Cu Rh O O Cu Rh O O Cu Rh O O Cu Rh O O Cu Rh O O Cu Rh O O Cu Rh O O Cu Rh O O Cu Rh O O Cu Rh O O Cu Rh O O Cu Rh O", "substrate_atoms": 72, "positions_from_the_learned_potential_A": [[-6.19, 1.43, 6.91], [-8.35, 3.36, 8.38], [-5.07, 0.14, 8.04], [-6.19, 5.71, 9.3], [-6.34, 2.17, 10.45], [-8.36, 6.82, 11.61], [-7.47, 3.41, 11.68], [-6.34, 4.67, 12.87], [-6.15, 1.23, 13.84], [-8.33, 3.43, 15.07], [-5.03, 0.0, 15.07], [-6.15, 5.64, 16.3], [-6.34, 2.2, 17.28], [-8.33, 0.0, 18.51], [-7.46, 3.43, 18.51], [-6.34, 4.67, 19.74], [-6.15, 1.23, 20.71], [-8.35, 3.42, 21.86], [-5.0, 0.01, 21.95], [-6.07, 5.61, 23.21], [-6.36, 2.2, 24.02], [-8.27, 6.87, 25.14], [-7.46, 3.37, 25.3], [-6.46, 3.48, 27.18], [-2.03, 1.43, 6.91], [-4.18, 3.36, 8.38], [-0.91, 0.14, 8.04], [-2.03, 5.71, 9.3], [-2.18, 2.17, 10.45], [-4.19, 6.82, 11.61], [-3.31, 3.41, 11.68], [-2.18, 4.67, 12.87], [-1.99, 1.23, 13.84], [-4.16, 3.43, 15.07], [-0.86, 0.0, 15.07], [-1.99, 5.64, 16.3], [-2.18, 2.2, 17.28], [-4.16, 0.0, 18.51], [-3.3, 3.43, 18.51], [-2.18, 4.67, 19.74], [-1.99, 1.23, 20.71], [-4.21, 3.47, 21.88], [-0.84, 6.86, 21.95], [-1.94, 5.55, 23.19], [-3.28, 3.45, 25.15], [-3.96, 0.23, 25.26], [-3.68, 3.48, 27.16], [-0.89, 3.7, 27.36], [-10.36, 1.43, 6.91], [-0.02, 3.36, 8.38], [-9.24, 0.14, 8.04], [-10.35, 5.71, 9.3], [-10.5, 2.17, 10.45], [-0.03, 6.82, 11.61], [-11.64, 3.41, 11.68], [-10.5, 4.67, 12.87], [-10.31, 1.23, 13.84], [0.0, 3.43, 15.07], [-9.19, 0.0, 15.07], [-10.31, 5.64, 16.3], [-10.5, 2.2, 17.28], [0.0, 0.0, 18.51], [-11.63, 3.43, 18.51], [-10.5, 4.67, 19.74], [-10.31, 1.23, 20.71], [-12.46, 3.42, 21.81], [-9.22, 6.81, 21.91], [-10.36, 5.6, 23.17], [-10.5, 2.26, 24.17], [-0.07, 0.03, 25.48], [-11.09, 3.64, 25.57], [-9.71, 3.6, 27.18], [-0.42, 1.38, 49.09], [-1.98, 6.09, 47.49], [-1.98, 1.56, 48.02], [-1.98, 4.33, 47.09], [-3.54, 2.03, 46.75], [-0.42, 0.44, 45.82], [-0.42, 3.84, 45.93], [-0.42, 5.66, 44.96], [-1.98, 3.42, 44.62], [-1.98, 1.82, 43.71], [-1.98, 5.26, 43.71], [-1.98, 0.22, 42.79], [-3.54, 4.86, 42.43], [-0.41, 3.26, 41.52], [-0.41, 6.7, 41.52], [-0.41, 1.67, 40.6], [-1.98, 6.3, 40.24], [-1.98, 4.71, 39.33], [-1.98, 1.27, 39.33], [-1.98, 3.11, 38.41], [-3.54, 0.88, 38.05], [-0.41, 6.15, 37.14], [-0.41, 2.71, 37.14], [-0.41, 4.55, 36.22], [-1.98, 2.32, 35.86], [-1.98, 0.72, 34.95], [-1.98, 4.15, 34.95], [-1.98, 5.99, 34.03], [-3.54, 3.76, 33.67], [-0.47, 2.15, 32.84], [-0.42, 5.61, 32.76], [-0.47, 0.6, 31.91], [-1.98, 5.22, 31.48], [-2.03, 3.62, 30.54], [-1.99, 0.22, 30.58], [-2.06, 2.02, 29.59], [-3.46, 6.56, 29.27], [-0.19, 5.12, 28.71], [-0.49, 1.65, 28.3], [-1.99, 0.85, 27.09], [-3.54, 1.38, 49.09], [-5.1, 6.09, 47.49], [-5.11, 1.56, 48.02], [-5.1, 4.33, 47.09], [-6.67, 2.03, 46.75], [-3.54, 0.44, 45.82], [-3.54, 3.84, 45.93], [-3.54, 5.66, 44.96], [-5.1, 3.42, 44.62], [-5.1, 1.82, 43.71], [-5.1, 5.26, 43.71], [-5.1, 0.22, 42.79], [-6.66, 4.86, 42.43], [-3.54, 3.26, 41.52], [-3.54, 6.7, 41.52], [-3.54, 1.67, 40.6], [-5.1, 6.3, 40.24], [-5.1, 4.71, 39.33], [-5.1, 1.27, 39.33], [-5.1, 3.11, 38.41], [-6.66, 0.88, 38.05], [-3.54, 6.15, 37.14], [-3.54, 2.71, 37.14], [-3.54, 4.55, 36.22], [-5.1, 2.32, 35.86], [-5.1, 0.72, 34.95], [-5.1, 4.15, 34.95], [-5.1, 5.99, 34.03], [-6.66, 3.76, 33.67], [-3.58, 2.17, 32.73], [-3.54, 5.6, 32.75], [-3.58, 0.56, 31.82], [-5.1, 5.16, 31.47], [-5.07, 3.52, 30.59], [-5.09, 0.13, 30.52], [-5.07, 1.97, 29.57], [-6.74, 6.65, 29.35], [-2.64, 5.01, 28.38], [-3.57, 1.5, 28.21], [-5.2, 0.79, 27.2], [-6.66, 1.38, 49.09], [-8.22, 6.09, 47.49], [-8.23, 1.56, 48.02], [-8.22, 4.33, 47.09], [-9.79, 2.03, 46.75], [-6.66, 0.44, 45.82], [-6.66, 3.84, 45.93], [-6.66, 5.66, 44.96], [-8.22, 3.42, 44.62], [-8.22, 1.82, 43.71], [-8.22, 5.26, 43.71], [-8.22, 0.22, 42.79], [-9.78, 4.86, 42.43], [-6.66, 3.26, 41.52], [-6.66, 6.7, 41.52], [-6.66, 1.67, 40.6], [-8.22, 6.3, 40.24], [-8.22, 4.71, 39.33], [-8.22, 1.27, 39.33], [-8.22, 3.11, 38.41], [-9.78, 0.88, 38.05], [-6.66, 6.15, 37.14], [-6.66, 2.71, 37.14], [-6.66, 4.55, 36.22], [-8.22, 2.32, 35.86], [-8.22, 0.72, 34.95], [-8.22, 4.15, 34.95], [-8.22, 5.99, 34.03], [-9.78, 3.76, 33.67], [-6.58, 2.17, 32.75], [-6.65, 5.6, 32.75], [-6.6, 0.57, 31.83], [-8.22, 5.27, 31.47], [-8.21, 3.71, 30.49], [-8.22, 0.27, 30.61], [-8.22, 2.1, 29.63], [-9.83, 6.79, 29.42], [-7.05, 5.1, 28.4], [-6.68, 1.55, 28.3], [-8.29, 0.91, 27.32], [-9.79, 1.38, 49.09], [-11.35, 6.09, 47.49], [-11.35, 1.56, 48.02], [-11.35, 4.33, 47.09], [-0.42, 2.03, 46.75], [-9.79, 0.44, 45.82], [-9.78, 3.84, 45.93], [-9.78, 5.66, 44.96], [-11.35, 3.42, 44.62], [-11.34, 1.82, 43.71], [-11.34, 5.26, 43.71], [-11.34, 0.22, 42.79], [-0.41, 4.86, 42.43], [-9.78, 3.26, 41.52], [-9.78, 6.7, 41.52], [-9.78, 1.67, 40.6], [-11.34, 6.3, 40.24], [-11.34, 4.71, 39.33], [-11.34, 1.27, 39.33], [-11.34, 3.11, 38.41], [-0.41, 0.88, 38.05], [-9.78, 6.15, 37.14], [-9.78, 2.71, 37.14], [-9.78, 4.55, 36.22], [-11.34, 2.32, 35.86], [-11.34, 0.72, 34.95], [-11.34, 4.15, 34.95], [-11.34, 5.99, 34.03], [-0.41, 3.76, 33.67], [-9.76, 2.15, 32.86], [-9.78, 5.62, 32.76], [-9.76, 0.61, 31.93], [-11.34, 5.31, 31.48], [-11.36, 3.76, 30.49], [-11.36, 0.34, 30.66], [-11.42, 2.15, 29.63], [-0.36, 6.79, 29.41], [-10.01, 5.21, 28.51], [-9.82, 1.67, 28.34], [-11.35, 1.03, 27.25]], "relaxed_positions_A": [[-6.19, 1.43, 6.91], [-8.35, 3.36, 8.38], [-5.07, 0.14, 8.04], [-6.19, 5.71, 9.3], [-6.34, 2.17, 10.45], [-8.36, 6.82, 11.61], [-7.47, 3.41, 11.68], [-6.34, 4.67, 12.87], [-6.15, 1.23, 13.84], [-8.33, 3.43, 15.07], [-5.03, 0.0, 15.07], [-6.15, 5.64, 16.3], [-6.34, 2.2, 17.28], [-8.33, 0.0, 18.51], [-7.46, 3.43, 18.51], [-6.34, 4.67, 19.74], [-6.15, 1.23, 20.71], [-8.35, 3.41, 21.92], [-5.0, -0.01, 21.93], [-6.08, 5.62, 23.2], [-6.34, 2.18, 24.02], [-8.28, 6.88, 25.17], [-7.49, 3.35, 25.28], [-6.46, 3.49, 27.18], [-2.03, 1.43, 6.91], [-4.18, 3.36, 8.38], [-0.91, 0.14, 8.04], [-2.03, 5.71, 9.3], [-2.18, 2.17, 10.45], [-4.19, 6.82, 11.61], [-3.31, 3.41, 11.68], [-2.18, 4.67, 12.87], [-1.99, 1.23, 13.84], [-4.16, 3.43, 15.07], [-0.86, 0.0, 15.07], [-1.99, 5.64, 16.3], [-2.18, 2.2, 17.28], [-4.16, 0.0, 18.51], [-3.3, 3.43, 18.51], [-2.18, 4.67, 19.74], [-1.99, 1.23, 20.71], [-4.21, 3.45, 21.95], [-0.83, 6.85, 21.93], [-1.93, 5.58, 23.18], [-3.24, 3.54, 25.17], [-3.95, 0.21, 25.3], [-3.65, 3.5, 27.19], [-0.9, 3.7, 27.37], [-10.36, 1.43, 6.91], [-0.02, 3.36, 8.38], [-9.24, 0.14, 8.04], [-10.35, 5.71, 9.3], [-10.5, 2.17, 10.45], [-0.03, 6.82, 11.61], [-11.64, 3.41, 11.68], [-10.5, 4.67, 12.87], [-10.31, 1.23, 13.84], [0.0, 3.43, 15.07], [-9.19, 0.0, 15.07], [-10.31, 5.64, 16.3], [-10.5, 2.2, 17.28], [0.0, 0.0, 18.51], [-11.63, 3.43, 18.51], [-10.5, 4.67, 19.74], [-10.31, 1.23, 20.71], [-12.45, 3.43, 21.83], [-9.22, 6.8, 21.9], [-10.36, 5.61, 23.18], [-10.58, 2.22, 24.15], [-0.06, -0.06, 25.56], [-11.15, 3.61, 25.58], [-9.71, 3.63, 27.17], [-0.42, 1.39, 49.08], [-1.98, 6.1, 47.48], [-1.98, 1.57, 48.02], [-1.98, 4.34, 47.08], [-3.54, 2.04, 46.74], [-0.42, 0.45, 45.81], [-0.42, 3.85, 45.92], [-0.42, 5.67, 44.95], [-1.98, 3.43, 44.61], [-1.98, 1.83, 43.7], [-1.98, 5.27, 43.7], [-1.98, 0.23, 42.78], [-3.54, 4.87, 42.43], [-0.42, 3.27, 41.51], [-0.42, 6.71, 41.51], [-0.42, 1.68, 40.59], [-1.98, 6.31, 40.23], [-1.98, 4.72, 39.32], [-1.98, 1.28, 39.32], [-1.98, 3.12, 38.4], [-3.54, 0.89, 38.04], [-0.42, 6.16, 37.13], [-0.42, 2.72, 37.13], [-0.42, 4.56, 36.21], [-1.98, 2.33, 35.85], [-1.98, 0.73, 34.94], [-1.98, 4.16, 34.94], [-1.98, 6.0, 34.02], [-3.54, 3.77, 33.66], [-0.48, 2.17, 32.81], [-0.42, 5.63, 32.75], [-0.48, 0.61, 31.89], [-1.98, 5.22, 31.47], [-2.03, 3.6, 30.56], [-1.99, 0.21, 30.56], [-2.06, 2.02, 29.59], [-3.48, 6.58, 29.26], [-0.14, 5.1, 28.69], [-0.49, 1.67, 28.29], [-2.0, 0.85, 27.09], [-3.54, 1.39, 49.08], [-5.1, 6.1, 47.48], [-5.11, 1.57, 48.02], [-5.1, 4.34, 47.08], [-6.67, 2.04, 46.74], [-3.54, 0.45, 45.81], [-3.54, 3.85, 45.92], [-3.54, 5.67, 44.95], [-5.1, 3.43, 44.61], [-5.1, 1.83, 43.7], [-5.1, 5.27, 43.7], [-5.1, 0.23, 42.78], [-6.66, 4.87, 42.43], [-3.54, 3.27, 41.51], [-3.54, 6.71, 41.51], [-3.54, 1.68, 40.59], [-5.1, 6.31, 40.23], [-5.1, 4.72, 39.32], [-5.1, 1.28, 39.32], [-5.1, 3.12, 38.4], [-6.66, 0.89, 38.04], [-3.54, 6.16, 37.13], [-3.54, 2.72, 37.13], [-3.54, 4.56, 36.21], [-5.1, 2.33, 35.85], [-5.1, 0.73, 34.94], [-5.1, 4.16, 34.94], [-5.1, 6.0, 34.02], [-6.66, 3.77, 33.66], [-3.56, 2.17, 32.73], [-3.54, 5.6, 32.74], [-3.56, 0.56, 31.81], [-5.1, 5.18, 31.46], [-5.08, 3.54, 30.59], [-5.09, 0.15, 30.52], [-5.07, 1.98, 29.59], [-6.73, 6.67, 29.35], [-2.63, 5.03, 28.42], [-3.57, 1.51, 28.21], [-5.2, 0.81, 27.2], [-6.67, 1.39, 49.08], [-8.22, 6.1, 47.48], [-8.23, 1.57, 48.02], [-8.22, 4.34, 47.08], [-9.79, 2.04, 46.74], [-6.66, 0.45, 45.81], [-6.66, 3.85, 45.92], [-6.66, 5.67, 44.95], [-8.22, 3.43, 44.61], [-8.22, 1.83, 43.7], [-8.22, 5.27, 43.7], [-8.22, 0.23, 42.78], [-9.78, 4.87, 42.43], [-6.66, 3.27, 41.51], [-6.66, 6.71, 41.51], [-6.66, 1.68, 40.59], [-8.22, 6.31, 40.23], [-8.22, 4.72, 39.32], [-8.22, 1.28, 39.32], [-8.22, 3.12, 38.4], [-9.78, 0.89, 38.04], [-6.66, 6.16, 37.13], [-6.66, 2.72, 37.13], [-6.66, 4.56, 36.21], [-8.22, 2.33, 35.85], [-8.22, 0.73, 34.94], [-8.22, 4.16, 34.94], [-8.22, 6.0, 34.02], [-9.78, 3.77, 33.66], [-6.6, 2.17, 32.75], [-6.65, 5.61, 32.74], [-6.61, 0.58, 31.83], [-8.22, 5.28, 31.47], [-8.2, 3.71, 30.52], [-8.22, 0.28, 30.61], [-8.22, 2.11, 29.64], [-9.83, 6.81, 29.41], [-6.98, 5.13, 28.38], [-6.69, 1.58, 28.3], [-8.29, 0.95, 27.32], [-9.79, 1.39, 49.08], [-11.35, 6.1, 47.48], [-11.35, 1.57, 48.02], [-11.35, 4.34, 47.08], [-0.42, 2.04, 46.74], [-9.79, 0.45, 45.81], [-9.79, 3.85, 45.92], [-9.78, 5.67, 44.95], [-11.35, 3.43, 44.61], [-11.35, 1.83, 43.7], [-11.35, 5.27, 43.7], [-11.35, 0.23, 42.78], [-0.42, 4.87, 42.43], [-9.78, 3.27, 41.51], [-9.78, 6.71, 41.51], [-9.78, 1.68, 40.59], [-11.35, 6.31, 40.23], [-11.35, 4.72, 39.32], [-11.35, 1.28, 39.32], [-11.35, 3.12, 38.4], [-0.42, 0.89, 38.04], [-9.78, 6.16, 37.13], [-9.78, 2.72, 37.13], [-9.78, 4.56, 36.21], [-11.35, 2.33, 35.85], [-11.35, 0.73, 34.94], [-11.35, 4.16, 34.94], [-11.35, 6.0, 34.02], [-0.42, 3.77, 33.66], [-9.76, 2.16, 32.84], [-9.78, 5.63, 32.75], [-9.77, 0.62, 31.92], [-11.34, 5.33, 31.47], [-11.38, 3.77, 30.49], [-11.36, 0.35, 30.64], [-11.43, 2.18, 29.62], [-0.35, 6.79, 29.38], [-10.03, 5.25, 28.46], [-9.82, 1.71, 28.33], [-11.35, 1.05, 27.27]], "largest_force_eV_per_A": 0.061}, "notes_on_the_results": {"warnings": ["Alone, the slab of CuRhO₂ has states deep in its gap, as a face that isn't fully reconstructed does. Its bare levels, the dipole and the work may therefore be far from a real surface's, and so may the line-up where the crystals hardly bond.", "The joined cell has next to no gap in r²SCAN, so the offsets depend on how the states there are filled.", "The joined cell has rearranged, moving an atom of S in BaS₃ by 2.0 Å, and another search could end elsewhere.", "The crystals have begun to react or mix, and the values include that. These atoms have lost at least half of their shortest bonds to their own crystal, and are bonded to the other: 2 S of BaS₃ (from S to Cu).", "Alone, the slab of CuRhO₂ has rearranged, moving an atom of O by 2.5 Å. Its bare levels are that slab's, and the work is measured against it.", "The joined cell is the search's own, and wasn't started again from the lower bare film, so it may not be the lowest. A lower one would have a higher work, and could have another line-up and dipole.", "The comparison with measurements had each search's own bare slabs and joined cell, so it doesn't test a work that is found this way."]}, "run_times": ["structure search with the learned potential PET-MAD and D3 (232 atoms): 601 s on 16 vCPUs (AMD EPYC).", "r²SCAN+rVV10 potentials and edges of a bulk crystal in our DFT code, 2 runs (4 to 8 atoms): 7 to 10 s each on 16 vCPUs (AMD EPYC, Intel Xeon).", "HSE06 band edges of a bulk crystal in our DFT code, 2 runs (4 to 8 atoms): 7 to 15 s each on 16 vCPUs (AMD EPYC, Intel Xeon).", "r²SCAN+rVV10 relaxation of a slab in our DFT code, 3 runs (72 to 232 atoms): 62 to 845 s each on 16 vCPUs (Intel Xeon).", "r²SCAN+rVV10 single point of a slab in our DFT code, 3 runs (72 to 232 atoms): 173 to 719 s each on 16 vCPUs (Intel Xeon).", "r²SCAN+rVV10 relaxation of the film that starts from the table's slab in our DFT code (160 atoms): 206 s on 16 vCPUs (Intel Xeon).", "r²SCAN+rVV10 single point of the film that starts from the table's slab in our DFT code (160 atoms): 837 s on 16 vCPUs (Intel Xeon).", "HSE06 band edges of BaS₃, at listed points and over the zone, in our DFT code (8 atoms): 15 s on 16 vCPUs (AMD EPYC).", "HSE06 band edges of CuRhO₂, at listed points and over the zone, in our DFT code (4 atoms): 11 s on 16 vCPUs (AMD EPYC)."]}